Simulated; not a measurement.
{"material": "Fd-3m Gd₂Sn₂O₇(110) on Fd-3m Lu₂Ti₂O₇(110)", "family": "junctions of semiconductors and insulators", "design": {"substrate": "Lu2Ti2O7", "film": "Gd2Sn2O7", "fit": 1}, "method": "One abrupt interface between two stoichiometric slabs in vacuum, at 0 K, with the film strained to the substrate. Indices are on the axes of each space group's standard setting. Each crystal was relaxed beforehand in r²SCAN+rVV10 in VASP. The learned potential PET-MAD ranked its faces and endings, and with D3 chose the arrangement, and but for magnetic metals and some other magnets set the film's thinning and inner displacements and each slab's far face, which DFT holds as they are. r²SCAN+rVV10 in our DFT code (PAW, 480 eV, dipole correction) relaxed up to 6 Å on each side of the interface, and the same atoms of each slab alone, for up to three pairs of endings. The values are those of the pair with the highest work of separation less the cost of its two cuts, which is the potential's less what the bare slabs gain in DFT. Band edges are those of the unstrained bulk crystals in HSE06, plus any spin–orbit shift from r²SCAN in VASP, lined up by the atoms' potentials in each slab's middle, and followed to the interface along any field there.", "check_against_measurements": {"summary": "The valence offsets were compared with published measurements on 103 pairs, whatever face was measured, and the conduction offsets on 40, many of them derived from measured gaps. They were 0.91 and 0.93 eV off (root mean square). Half of the valence offsets were within 0.38 eV, but 19 missed by over 1 eV, and the worst by 3.9 eV. Sorted afterwards, those with a face that is said to be made neutral by a partly filled plane, or with a warning of a field, did no better than predicting no change, and those with a gap of over 6 eV were about 1.2 eV off. The work and the dipole are unchecked. About a fifth of the library was added after this comparison: most of its magnets, ordered alloys and semimetals, every crystal of over 24 atoms, and those with Pr, Nd or a noble gas.", "properties": {"valence offset": {"bar": "missed, with a mean error in a change of 0.92 eV, against a bar of 0.35 and 1.76 for predicting no change", "least_change_taken_as_resolved": "0.95 eV"}, "conduction offset": {"bar": "missed, with a mean error in a change of 0.70 eV, against a bar of 0.35 and 1.42 for predicting no change", "least_change_taken_as_resolved": "0.95 eV"}}}, "known_limit": "Where our DFT code holds a lanthanide's 4f shell in the core, it uses pslibrary's PAW files with an added f projector. That projector was set by agreement with VASP, so a repeat in VASP isn't wholly independent.", "warnings": ["The 4f electrons of Gd and Lu are held in the core, as for a trivalent atom, by pslibrary's PAW files with an added f projector that was set by agreement with VASP.", "Nothing tests how far the two crystals would react in time, or whether this interface could be grown. Other faces, endings or oxygen contents can give very different values."], "caution": "Some of these results are doubtful; see the notes after them.", "substrate": {"formula": "Lu2Ti2O7", "space_group": "Fd-3m", "lattice_lengths_A": [9.937, 9.937, 9.937], "face": "(110)", "cells_in_the_ending": 1, "outer_planes_before_relaxing": "LuTiO₂, O₂ at 0.6 Å, Lu₂Ti₂O₆ at 2.0 Å (the cut goes through a plane of Lu₂Ti₂O₄, and leaves it partly filled, with LuTiO₂)", "on_the_relaxed_bare_face": "each element's outermost atom lies at a depth of 0.0 Å for O, 0.3 Å for Ti and 0.3 Å for Lu", "hse06_gap_eV": 4.27, "r2scan_rvv10_gap_without_spin_orbit_coupling_eV": 3.05, "spin_orbit_coupling_included": true, "bare_ionisation_energy_eV": 7.09, "bare_electron_affinity_eV": 2.82}, "film": {"formula": "Gd2Sn2O7", "space_group": "Fd-3m", "lattice_lengths_A": [10.43, 10.43, 10.43], "face": "(110)", "cells_in_the_ending": 1, "outer_planes_before_relaxing": "GdSnO₂, O₂ at 0.6 Å, Gd₂Sn₂O₆ at 2.1 Å (the cut goes through a plane of Gd₂Sn₂O₄, and leaves it partly filled, with GdSnO₂)", "on_the_relaxed_bare_face": "each element's outermost atom lies at a depth of 0.0 Å for O, 0.2 Å for Gd and 0.3 Å for Sn", "note": "The lattice lengths are the unstrained crystal's, and the bare levels the strained film's.", "hse06_gap_eV": 4.56, "r2scan_rvv10_gap_without_spin_orbit_coupling_eV": 3.6, "spin_orbit_coupling_included": true, "bare_ionisation_energy_eV": 7.0, "bare_electron_affinity_eV": 2.45}, "fit": "1 cell of Gd₂Sn₂O₇(110) on 1 of Lu₂Ti₂O₇(110), with [1-10] along [1-10], in 69.8 Å² and 242 atoms; the film is strained by −4.7% and −4.7% in the plane and +4.0% along its normal", "values": {"valence_offset_eV": -0.05, "conduction_offset_eV": 0.23, "work_of_separation_J_per_m2": 2.88, "shortest_distance_across_A": 1.95, "interface_dipole_eV": -0.14, "alignment": "between types I and II, as the two valence edges are nearly level"}, "standard_errors": {}, "definitions": {"valence_offset_eV": "The film's valence edge less the substrate's.", "conduction_offset_eV": "The film's conduction edge less the substrate's.", "work_of_separation_J_per_m2": "The energy to part the interface into two relaxed slabs, with the film still strained.", "shortest_distance_across_A": "The shortest distance between an atom of the substrate and one of the film.", "interface_dipole_eV": "How far joining raises the film's levels against the substrate's, from where a common vacuum level puts them."}, "search": ["the learned potential PET-MAD, with D3's dispersion, relaxed 32 placings, and has a work of separation of 2.83 J/m² for this one", "Lu₂Ti₂O₇ ends, before relaxing and in one cell of its face, in LuTiO₂, O₂ at 0.6 Å, Lu₂Ti₂O₆ at 2.0 Å (the cut goes through a plane of Lu₂Ti₂O₄, and leaves it partly filled, with LuTiO₂)", "Gd₂Sn₂O₇ ends, before relaxing and in one cell of its face, in GdSnO₂, O₂ at 0.6 Å, Gd₂Sn₂O₆ at 2.1 Å (the cut goes through a plane of Gd₂Sn₂O₄, and leaves it partly filled, with GdSnO₂)", "the potential has no spin, and was given Y in place of Gd"], "other_endings": [], "bonding": "shortest distance across 1.95 Å (O–Ti, the film's atom first); contacts within 1.17 times their covalent radii and 0.7 Å of both atoms' shortest: O–Ti 4.3 per nm² at 1.95–1.97 Å, Sn–O 4.3 per nm² at 2.05 Å, O–Lu 5.7 per nm² at 2.14–2.43 Å, Gd–O 5.7 per nm² at 2.26–2.48 Å", "structure": {"cell_A": [[7.027, 0.0, 0.0], [0.0, 9.937, 0.0], [0.0, 0.0, 53.76]], "symbols": "O O Lu Ti O O Lu Lu Ti Ti O O O O O O O O O O Lu Lu Ti Ti O O O O Lu Lu Ti Ti O O O O O O O O O O Lu Lu Ti Ti O O O O Lu Lu Ti Ti O O O O O O O O O O Lu Lu Ti Ti O O O O Lu Lu Ti Ti O O O O O O O O O O Lu Lu Ti Ti O O O O Lu Lu Ti Ti O O O O O O O O O O Lu Lu Ti Ti O O O O Lu Lu Ti Ti O O O O O O O O Lu Ti O O O O Gd Sn O O Gd Gd Sn Sn O O O O O O O O O O Gd Gd Sn Sn O O O O Gd Gd Sn Sn O O O O O O O O O O Gd Gd Sn Sn O O O O Gd Gd Sn Sn O O O O O O O O O O Gd Gd Sn Sn O O O O Gd Gd Sn Sn O O O O O O O O O O Gd Gd Sn Sn O O O O Gd Gd Sn Sn O O O O O O O O Gd Sn O O", "substrate_atoms": 132, "positions_from_the_learned_potential_A": [[1.92, 7.41, 6.6], [5.1, 7.41, 6.6], [7.02, 8.84, 6.93], [3.51, 8.39, 6.9], [4.9, 9.9, 7.08], [2.13, 9.89, 7.07], [5.26, 6.29, 8.58], [1.76, 6.29, 8.58], [5.19, 1.1, 8.52], [1.84, 1.09, 8.52], [7.02, 7.7, 8.64], [3.51, 5.11, 8.54], [3.51, 1.99, 8.41], [0.0, 0.98, 8.04], [3.51, 7.9, 8.62], [7.02, 4.83, 8.42], [5.1, 9.93, 9.97], [5.56, 2.56, 9.85], [1.47, 2.56, 9.85], [1.92, 9.93, 9.97], [3.51, 3.63, 10.0], [0.0, 8.56, 10.55], [3.51, 8.68, 10.45], [7.03, 3.84, 9.98], [2.08, 7.5, 10.68], [1.42, 5.02, 10.61], [5.6, 5.02, 10.61], [4.95, 7.5, 10.68], [1.7, 1.4, 12.05], [5.33, 1.4, 12.05], [1.77, 6.14, 12.09], [5.27, 6.14, 12.09], [3.51, 2.57, 12.0], [7.02, 0.06, 12.12], [0.0, 7.04, 12.12], [3.51, 5.46, 12.12], [7.03, 2.93, 12.04], [3.51, 9.61, 12.03], [1.47, 4.97, 13.55], [2.05, 7.45, 13.55], [4.98, 7.45, 13.55], [5.56, 4.97, 13.55], [0.0, 8.69, 13.84], [3.51, 3.73, 13.84], [0.0, 3.73, 13.84], [3.51, 8.69, 13.84], [5.56, 2.48, 14.13], [4.98, 0.0, 14.13], [2.05, 0.0, 14.13], [1.47, 2.48, 14.13], [5.27, 6.21, 15.6], [1.76, 6.21, 15.6], [5.27, 1.24, 15.6], [1.76, 1.24, 15.6], [0.0, 7.45, 15.6], [3.51, 4.97, 15.6], [3.51, 2.08, 15.6], [0.0, 0.41, 15.6], [3.51, 7.86, 15.6], [0.0, 4.56, 15.6], [4.98, 0.0, 17.07], [5.56, 2.48, 17.07], [1.47, 2.48, 17.07], [2.05, 0.0, 17.07], [3.51, 3.73, 17.36], [0.0, 8.69, 17.36], [3.51, 8.69, 17.36], [0.0, 3.73, 17.36], [2.05, 7.45, 17.64], [1.47, 4.97, 17.64], [5.56, 4.97, 17.64], [4.98, 7.45, 17.64], [1.76, 1.24, 19.11], [5.27, 1.24, 19.11], [1.76, 6.21, 19.11], [5.27, 6.21, 19.11], [3.51, 2.48, 19.11], [0.0, 0.0, 19.11], [0.0, 7.04, 19.11], [3.51, 5.38, 19.11], [0.0, 2.89, 19.11], [3.51, 9.53, 19.11], [1.47, 4.97, 20.58], [2.05, 7.45, 20.58], [4.98, 7.45, 20.58], [5.56, 4.97, 20.58], [0.0, 8.69, 20.87], [3.51, 3.73, 20.87], [0.0, 3.73, 20.87], [3.51, 8.69, 20.87], [5.56, 2.48, 21.16], [4.98, 0.0, 21.16], [2.05, 0.0, 21.16], [1.47, 2.48, 21.16], [5.27, 6.21, 22.64], [1.75, 6.21, 22.64], [5.28, 1.23, 22.63], [1.77, 1.23, 22.63], [7.02, 7.46, 22.64], [3.51, 4.97, 22.63], [3.52, 2.07, 22.64], [0.0, 0.44, 22.62], [3.51, 7.88, 22.63], [7.02, 4.54, 22.64], [4.98, 9.92, 24.06], [5.57, 2.48, 24.11], [1.46, 2.48, 24.1], [2.04, 9.93, 24.07], [3.52, 3.73, 24.4], [0.0, 8.71, 24.4], [3.52, 8.69, 24.4], [0.0, 3.71, 24.41], [2.07, 7.45, 24.73], [1.47, 4.96, 24.7], [5.55, 4.96, 24.69], [4.95, 7.45, 24.74], [1.75, 1.27, 26.16], [5.28, 1.28, 26.17], [1.76, 6.18, 26.16], [5.29, 6.18, 26.17], [3.51, 2.52, 26.18], [7.02, 0.01, 26.15], [0.0, 7.01, 26.12], [3.51, 5.41, 26.19], [0.0, 2.93, 26.18], [3.51, 9.6, 26.13], [1.45, 4.96, 27.65], [5.58, 4.96, 27.65], [3.51, 3.75, 27.97], [0.0, 3.73, 27.98], [5.57, 2.51, 28.25], [1.46, 2.51, 28.26], [1.84, 7.3, 47.16], [5.18, 7.3, 47.16], [0.0, 8.71, 46.88], [3.51, 8.42, 46.88], [4.95, 9.88, 46.71], [2.08, 9.88, 46.71], [5.29, 6.18, 45.08], [1.73, 6.18, 45.08], [5.18, 1.21, 45.14], [1.85, 1.21, 45.14], [7.03, 7.72, 45.02], [3.51, 5.03, 44.95], [3.51, 2.24, 45.3], [0.0, 1.01, 45.78], [3.51, 7.82, 44.99], [7.03, 4.75, 45.12], [5.11, 9.92, 43.53], [5.5, 2.45, 43.54], [1.53, 2.45, 43.54], [1.92, 9.92, 43.53], [3.52, 3.78, 43.22], [0.0, 8.57, 43.03], [3.52, 8.7, 43.18], [0.0, 3.73, 43.3], [2.01, 7.44, 42.85], [1.5, 4.96, 42.85], [5.53, 4.96, 42.85], [5.02, 7.44, 42.85], [1.76, 1.23, 41.27], [5.27, 1.23, 41.27], [1.76, 6.2, 41.28], [5.27, 6.2, 41.27], [3.51, 2.53, 41.28], [0.0, 9.87, 41.27], [0.0, 7.13, 41.27], [3.51, 5.27, 41.28], [0.0, 2.87, 41.27], [3.51, 9.53, 41.27], [1.51, 4.98, 39.65], [2.01, 7.42, 39.65], [5.02, 7.42, 39.65], [5.52, 4.98, 39.65], [0.0, 8.68, 39.36], [3.51, 3.72, 39.36], [0.0, 3.72, 39.36], [3.52, 8.68, 39.36], [5.52, 2.45, 39.07], [5.02, 0.01, 39.07], [2.01, 0.01, 39.07], [1.51, 2.45, 39.07], [5.27, 6.2, 37.44], [1.76, 6.2, 37.44], [5.27, 1.23, 37.44], [1.76, 1.23, 37.44], [0.0, 7.5, 37.44], [3.51, 4.9, 37.44], [3.51, 2.16, 37.44], [0.0, 0.3, 37.44], [3.51, 7.84, 37.44], [0.0, 4.56, 37.44], [5.02, 0.01, 35.81], [5.52, 2.45, 35.82], [1.51, 2.45, 35.82], [2.01, 0.01, 35.81], [3.51, 3.71, 35.53], [0.0, 8.68, 35.52], [3.51, 8.68, 35.52], [0.0, 3.71, 35.53], [2.01, 7.42, 35.24], [1.51, 4.98, 35.24], [5.52, 4.98, 35.24], [5.02, 7.42, 35.23], [1.76, 1.23, 33.64], [5.27, 1.23, 33.63], [1.76, 6.2, 33.62], [5.27, 6.2, 33.62], [3.51, 2.53, 33.63], [7.03, 9.88, 33.63], [0.0, 7.12, 33.62], [3.51, 5.27, 33.61], [0.0, 2.88, 33.63], [3.51, 9.53, 33.63], [1.51, 4.99, 31.98], [2.0, 7.42, 32.01], [5.03, 7.42, 32.0], [5.52, 4.99, 31.98], [0.0, 8.68, 31.73], [3.51, 3.72, 31.74], [0.0, 3.71, 31.73], [3.51, 8.68, 31.73], [5.51, 2.45, 31.47], [5.02, 0.02, 31.45], [2.01, 0.02, 31.45], [1.52, 2.45, 31.47], [5.28, 6.18, 29.8], [1.75, 6.18, 29.81], [5.28, 1.25, 29.83], [1.75, 1.25, 29.83], [7.03, 7.47, 29.85], [3.51, 4.9, 29.81], [3.51, 2.18, 29.8], [0.0, 0.31, 29.85], [3.51, 7.83, 29.84], [7.02, 4.5, 29.8], [5.03, 0.03, 28.23], [2.0, 0.03, 28.22], [0.0, 8.66, 27.97], [3.51, 8.67, 27.96], [1.99, 7.39, 27.69], [5.04, 7.39, 27.7]], "relaxed_positions_A": [[1.92, 7.41, 6.6], [5.1, 7.41, 6.6], [7.02, 8.84, 6.93], [3.51, 8.39, 6.9], [4.9, 9.9, 7.08], [2.13, 9.89, 7.07], [5.26, 6.29, 8.58], [1.76, 6.29, 8.58], [5.19, 1.1, 8.52], [1.84, 1.09, 8.52], [7.02, 7.7, 8.64], [3.51, 5.11, 8.54], [3.51, 1.99, 8.41], [0.0, 0.98, 8.04], [3.51, 7.9, 8.62], [7.02, 4.83, 8.42], [5.1, 9.93, 9.97], [5.56, 2.56, 9.85], [1.47, 2.56, 9.85], [1.92, 9.93, 9.97], [3.51, 3.63, 10.0], [0.0, 8.56, 10.55], [3.51, 8.68, 10.45], [7.03, 3.84, 9.98], [2.08, 7.5, 10.68], [1.42, 5.02, 10.61], [5.6, 5.02, 10.61], [4.95, 7.5, 10.68], [1.7, 1.4, 12.05], [5.33, 1.4, 12.05], [1.77, 6.14, 12.09], [5.27, 6.14, 12.09], [3.51, 2.57, 12.0], [7.02, 0.06, 12.12], [0.0, 7.04, 12.12], [3.51, 5.46, 12.12], [7.03, 2.93, 12.04], [3.51, 9.61, 12.03], [1.47, 4.97, 13.55], [2.05, 7.45, 13.55], [4.98, 7.45, 13.55], [5.56, 4.97, 13.55], [0.0, 8.69, 13.84], [3.51, 3.73, 13.84], [0.0, 3.73, 13.84], [3.51, 8.69, 13.84], [5.56, 2.48, 14.13], [4.98, 0.0, 14.13], [2.05, 0.0, 14.13], [1.47, 2.48, 14.13], [5.27, 6.21, 15.6], [1.76, 6.21, 15.6], [5.27, 1.24, 15.6], [1.76, 1.24, 15.6], [0.0, 7.45, 15.6], [3.51, 4.97, 15.6], [3.51, 2.08, 15.6], [0.0, 0.41, 15.6], [3.51, 7.86, 15.6], [0.0, 4.56, 15.6], [4.98, 0.0, 17.07], [5.56, 2.48, 17.07], [1.47, 2.48, 17.07], [2.05, 0.0, 17.07], [3.51, 3.73, 17.36], [0.0, 8.69, 17.36], [3.51, 8.69, 17.36], [0.0, 3.73, 17.36], [2.05, 7.45, 17.64], [1.47, 4.97, 17.64], [5.56, 4.97, 17.64], [4.98, 7.45, 17.64], [1.76, 1.24, 19.11], [5.27, 1.24, 19.11], [1.76, 6.21, 19.11], [5.27, 6.21, 19.11], [3.51, 2.48, 19.11], [0.0, 0.0, 19.11], [0.0, 7.04, 19.11], [3.51, 5.38, 19.11], [0.0, 2.89, 19.11], [3.51, 9.53, 19.11], [1.47, 4.97, 20.58], [2.05, 7.45, 20.58], [4.98, 7.45, 20.58], [5.56, 4.97, 20.58], [0.0, 8.69, 20.87], [3.51, 3.73, 20.87], [0.0, 3.73, 20.87], [3.51, 8.69, 20.87], [5.56, 2.48, 21.16], [4.98, 0.0, 21.16], [2.05, 0.0, 21.16], [1.47, 2.48, 21.16], [5.27, 6.21, 22.62], [1.76, 6.21, 22.62], [5.27, 1.24, 22.62], [1.77, 1.24, 22.62], [7.03, 7.45, 22.62], [3.51, 4.97, 22.62], [3.51, 2.09, 22.63], [0.0, 0.41, 22.61], [3.51, 7.85, 22.62], [7.03, 4.56, 22.63], [4.99, 9.92, 24.06], [5.57, 2.47, 24.1], [1.46, 2.47, 24.1], [2.04, 9.92, 24.06], [3.52, 3.74, 24.38], [0.0, 8.72, 24.35], [3.52, 8.69, 24.38], [0.0, 3.71, 24.39], [2.06, 7.45, 24.69], [1.49, 4.96, 24.65], [5.54, 4.96, 24.65], [4.96, 7.45, 24.69], [1.75, 1.28, 26.11], [5.28, 1.29, 26.11], [1.75, 6.18, 26.13], [5.28, 6.18, 26.13], [3.51, 2.52, 26.14], [7.03, 0.05, 26.07], [0.0, 7.0, 26.09], [3.51, 5.37, 26.16], [0.0, 2.92, 26.15], [3.51, 9.61, 26.1], [1.44, 4.96, 27.61], [5.59, 4.96, 27.61], [3.51, 3.74, 27.91], [0.0, 3.73, 27.94], [5.54, 2.52, 28.2], [1.48, 2.52, 28.2], [1.84, 7.3, 47.17], [5.18, 7.3, 47.17], [-0.0, 8.71, 46.89], [3.51, 8.42, 46.89], [4.94, 9.88, 46.72], [2.08, 9.88, 46.72], [5.29, 6.18, 45.09], [1.73, 6.18, 45.09], [5.18, 1.21, 45.15], [1.84, 1.21, 45.15], [7.02, 7.72, 45.03], [3.51, 5.03, 44.96], [3.51, 2.24, 45.31], [0.0, 1.01, 45.79], [3.51, 7.82, 45.0], [7.02, 4.75, 45.13], [5.11, 9.92, 43.54], [5.5, 2.45, 43.55], [1.53, 2.45, 43.55], [1.92, 9.92, 43.54], [3.51, 3.78, 43.24], [0.0, 8.57, 43.04], [3.51, 8.7, 43.19], [0.0, 3.73, 43.32], [2.01, 7.44, 42.86], [1.5, 4.96, 42.86], [5.53, 4.96, 42.86], [5.02, 7.44, 42.86], [1.76, 1.23, 41.28], [5.27, 1.23, 41.28], [1.76, 6.2, 41.29], [5.27, 6.2, 41.28], [3.51, 2.53, 41.29], [-0.0, 9.87, 41.28], [0.0, 7.13, 41.28], [3.51, 5.27, 41.29], [-0.0, 2.87, 41.28], [3.51, 9.53, 41.28], [1.51, 4.98, 39.66], [2.01, 7.42, 39.66], [5.02, 7.42, 39.66], [5.52, 4.98, 39.66], [0.0, 8.68, 39.37], [3.51, 3.72, 39.37], [-0.0, 3.72, 39.37], [3.51, 8.68, 39.37], [5.52, 2.45, 39.08], [5.02, 0.02, 39.08], [2.01, 0.01, 39.08], [1.51, 2.45, 39.08], [5.27, 6.2, 37.45], [1.76, 6.2, 37.45], [5.27, 1.23, 37.45], [1.76, 1.23, 37.45], [-0.0, 7.5, 37.45], [3.51, 4.9, 37.45], [3.51, 2.16, 37.45], [0.0, 0.3, 37.45], [3.51, 7.84, 37.45], [-0.0, 4.56, 37.45], [5.02, 0.01, 35.82], [5.52, 2.45, 35.83], [1.51, 2.45, 35.83], [2.0, 0.01, 35.82], [3.51, 3.71, 35.54], [-0.0, 8.68, 35.53], [3.51, 8.69, 35.53], [0.0, 3.72, 35.54], [2.01, 7.42, 35.25], [1.51, 4.98, 35.25], [5.52, 4.98, 35.25], [5.02, 7.42, 35.24], [1.76, 1.23, 33.62], [5.27, 1.23, 33.62], [1.76, 6.2, 33.62], [5.27, 6.2, 33.62], [3.51, 2.55, 33.62], [7.03, 9.86, 33.62], [0.0, 7.11, 33.62], [3.51, 5.28, 33.61], [0.0, 2.9, 33.63], [3.51, 9.51, 33.63], [1.5, 5.0, 31.97], [2.01, 7.42, 32.0], [5.02, 7.42, 32.0], [5.53, 5.0, 31.97], [0.0, 8.68, 31.7], [3.51, 3.72, 31.7], [0.0, 3.71, 31.72], [3.51, 8.68, 31.71], [5.52, 2.45, 31.44], [5.01, 0.03, 31.41], [2.02, 0.03, 31.41], [1.51, 2.45, 31.44], [5.28, 6.16, 29.76], [1.75, 6.16, 29.76], [5.28, 1.26, 29.8], [1.75, 1.26, 29.8], [7.03, 7.49, 29.8], [3.51, 4.86, 29.73], [3.51, 2.18, 29.76], [0.0, 0.33, 29.81], [3.51, 7.84, 29.81], [7.03, 4.47, 29.77], [5.03, 0.04, 28.18], [1.99, 0.04, 28.18], [0.0, 8.66, 27.9], [3.51, 8.69, 27.93], [2.02, 7.39, 27.64], [5.01, 7.39, 27.64]], "largest_force_eV_per_A": 0.029}, "notes_on_the_results": {"warnings": ["Lu₂Ti₂O₇'s bare levels, and so the dipole, are those of its partly filled plane, and may be far from a real surface's. So may the line-up, where the crystals hardly bond.", "In the slab of Gd₂Sn₂O₇, the elements' potentials have shifted from the bulk's by amounts that differ by 0.47 eV, and their mean places its edges.", "Gd₂Sn₂O₇'s bare levels, and so the dipole, are those of its partly filled plane, and may be far from a real surface's. So may the line-up, where the crystals hardly bond."]}, "run_times": ["structure search with the learned potential PET-MAD and D3 (242 atoms): 990 s on 16 vCPUs (AMD EPYC).", "r²SCAN+rVV10 potentials and edges of a bulk crystal in our DFT code, 2 runs (22 atoms): 8 to 30 s each on 16 vCPUs (AMD EPYC).", "HSE06 band edges of a bulk crystal in our DFT code, 2 runs (22 atoms): 35 to 67 s each on 60 vCPUs (AMD EPYC).", "r²SCAN+rVV10 relaxation of a slab in our DFT code, 3 runs (110 to 242 atoms): 331 to 4,339 s each on 16 vCPUs (Intel Xeon).", "r²SCAN+rVV10 single point of a slab in our DFT code, 3 runs (110 to 242 atoms): 126 to 1,308 s each on 16 vCPUs (AMD EPYC, Intel Xeon)."]}